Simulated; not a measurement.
{"formula": "RaHg2F8", "space_group": "I422", "property": "Bader charges", "method": {"name": "r²SCAN, with Bader's analysis of the density", "program": "our DFT code", "known_error": "In our tests on over 100 crystals, our DFT code's and VASP's mean charges of an element differed by 0.01 e in the median, and by about 0.3 e at most, in perchlorates, where our DFT code's match a calculation with all the electrons."}, "notes": ["A Bader charge is not an oxidation state: in a salt it's usually smaller, and in an alloy it also counts how the atoms share the space.", "Our own script averages the atoms' charges, and gives any maximum of the density on a bond between two like atoms of a non-metal or metalloid to those atoms.", "The values leave out spin–orbit coupling.", "The remaining notes are on the crystal's structure and ground state.", "Nearly all the compounds of Ra from which the hull is built are copies of like elements' compounds, so a missing competing phase is likelier than usual.", "With spin–orbit coupling a gap in r²SCAN is usually too narrow, so it needn't be nearer the real one than the gap without.", "r²SCAN can choose the wrong magnetic order, or give one to a crystal that really has none."], "values": {"mean_charges_e": {"Ra": 1.81, "Hg": 1.61, "F": -0.63}, "mean_basin_volumes_Å3": {"Ra": 29.1, "Hg": 16.9, "F": 15.8}}, "structure": {"cell": {"a": 5.682, "c": 12.913}, "sites": [["Ra", "2a", 0, 0, 0], ["Hg", "4d", 0, 0.5, 0.25], ["F", "16k", 0.1856, 0.3069, 0.8566]], "relaxed_in": "r²SCAN", "starting_structure": "a guess, made by putting other elements into another crystal's structure, with its cell estimated from like compounds, by learned potentials and a fit to DFT's volumes"}, "ground_state": {"method": "r²SCAN", "program": "our DFT code", "energy_above_hull_meV_per_atom": 22, "magnetic_order": "antiferromagnetic"}, "notes_on_the_results": {"notes": ["The basins leave out 9% of the cell, where the density is under 0.001 electrons per bohr³.", "The remaining notes are on the crystal's structure and ground state.", "At its size, the gap in r²SCAN is typically 20 to 40% too narrow, by our tests, and can be under half the real one."]}, "run_times": {"this_property": ["Our DFT code, r²SCAN single point with Bader charges (22 atoms, 100 k-points, spin-polarised): 19 s on 16 vCPUs (AMD EPYC)."]}}